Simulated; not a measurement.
{"series": "Single impacts of Ar at 35 eV on a monolayer of MoS₂, along the normal", "what_changes": "the aim", "about": "These values are gathered from the members' own records, and the series may have further members that aren't given here. A pair of members is compared in the methods that have both. The methods disagree on it if two put it in opposite orders, each by more than any stated margin, and it's otherwise too close to tell if one is within that margin. Signs are counted likewise. A percentage is null where the mean size is within the margin. Agreement between methods doesn't show that they're right.", "quantities": [{"quantity": "the share of its energy that the projectile takes away, in %", "methods_and_checks": ["Each value is from one trajectory of a neutral atom into a slab at rest, by Born–Oppenheimer dynamics in VASP in the functional that is named. It hasn't been checked against measurements. The periodic cells are small, which can change what leaves and the damage. Such cells were tested against much larger ones with Ar, on a learned potential. Where either cell lost an atom off its top, both lost as many in about 70%. The counts of broken bonds differed by 28% of their mean. Bonds are judged by distance."], "members": [{"member": "a point 0.1 Å from the highest Mo atom", "note": "In r²SCAN: The Ar is reflected, and keeps 5.83 eV (16.7% of its energy). Nothing else leaves within 702 fs. No bond is left broken or new. Its own record lists a doubt.", "r²SCAN": 16.7}, {"member": "a point 0.1 Å from the highest atom, which is S", "note": "In r²SCAN: The Ar is reflected, and keeps 0.42 eV (1.2% of its energy). Knocked out through the back: S. Once relaxed, atoms of the slab that have moved by over 1 Å: 1 S (it began level with the host's top), of which 1 took a like atom's place. The furthest move is 3.18 Å. Bonds between its remaining atoms that are broken: none. New ones: none. Its own record lists a doubt.", "r²SCAN": 1.2}, {"member": "a point 0.1 Å from the middle of the widest gap between the top atoms", "note": "In r²SCAN: The Ar goes right through the slab, and keeps 9.03 eV (25.8% of its energy). Nothing else leaves within 349 fs. No bond is left broken or new.", "r²SCAN": 25.8}, {"member": "point 1 of an evenly scattered sequence", "note": "In r²SCAN: The Ar is reflected, and keeps 3.29 eV (9.4% of its energy). Nothing else leaves within 701 fs. An atom was still fast at the end, so the slab wasn't relaxed. Its own record lists a doubt.", "r²SCAN": 9.4}]}, {"quantity": "the projectile's greatest depth beneath the host's highest atom, in Å", "methods_and_checks": ["Each value is from one trajectory of a neutral atom into a slab at rest, by Born–Oppenheimer dynamics in VASP in the functional that is named. It hasn't been checked against measurements."], "members": [{"member": "a point 0.1 Å from the highest Mo atom", "note": "Its own record lists a doubt.", "r²SCAN": 0.06}, {"member": "a point 0.1 Å from the highest atom, which is S", "note": "Its own record lists a doubt.", "r²SCAN": -0.74}, {"member": "a point 0.1 Å from the middle of the widest gap between the top atoms", "note": "It goes right through the slab."}, {"member": "point 1 of an evenly scattered sequence", "note": "Its own record lists a doubt.", "r²SCAN": 1.54}]}, {"quantity": "the greatest kinetic energy of any of the slab's atoms, in eV", "methods_and_checks": ["Each value is from one trajectory of a neutral atom into a slab at rest, by Born–Oppenheimer dynamics in VASP in the functional that is named. It hasn't been checked against measurements."], "members": [{"member": "a point 0.1 Å from the highest Mo atom", "note": "Its own record lists a doubt.", "r²SCAN": 8.87}, {"member": "a point 0.1 Å from the highest atom, which is S", "note": "Its own record lists a doubt.", "r²SCAN": 19.23}, {"member": "a point 0.1 Å from the middle of the widest gap between the top atoms", "r²SCAN": 2.13}, {"member": "point 1 of an evenly scattered sequence", "note": "Its own record lists a doubt.", "r²SCAN": 3.52}]}, {"quantity": "the potential energy at the step with the greatest force on the projectile, in eV", "methods_and_checks": ["Single points in VASP on structures from one r²SCAN trajectory for each member, counted from the slab at rest and the projectile far away. All the methods share those structures, and what an impact leaves is partly chance, so their agreement doesn't make a jump between members a trend. No such energy has been checked against a measurement."], "members": [{"member": "a point 0.1 Å from the highest Mo atom", "note": "Its own record lists a doubt.", "r²SCAN": 24.65, "r²SCAN+rVV10": 24.45, "PBEsol": 22.89, "RPBE": 25.02}, {"member": "a point 0.1 Å from the highest atom, which is S", "note": "Its own record lists a doubt.", "r²SCAN": 16.91, "r²SCAN+rVV10": 16.73, "PBEsol": 16.15, "RPBE": 17.39}, {"member": "a point 0.1 Å from the middle of the widest gap between the top atoms", "r²SCAN": 11.91, "r²SCAN+rVV10": 11.72, "PBEsol": 10.79, "RPBE": 12.24}, {"member": "point 1 of an evenly scattered sequence", "note": "Its own record lists a doubt.", "r²SCAN": 12.49, "r²SCAN+rVV10": 12.3, "PBEsol": 11.42, "RPBE": 12.86}], "agreement": {"margin": 0.2, "all methods": {"on_each_member's_sign": {"agree": 4, "disagree": 0}, "on_each_pair's_order": {"agree": 6, "disagree": 0}}, "r²SCAN+rVV10 against r²SCAN": {"on_each_member's_sign": {"agree": 4, "disagree": 0}, "on_each_pair's_order": {"agree": 6, "disagree": 0}, "mean_difference": -0.19, "mean_absolute_difference_as_percent_of_the_mean_size": 1.2, "mean_absolute_difference_in_changes_between_members_as_percent_of_their_mean_size": 0.1}, "PBEsol against r²SCAN": {"on_each_member's_sign": {"agree": 4, "disagree": 0}, "on_each_pair's_order": {"agree": 6, "disagree": 0}, "mean_difference": -1.18, "mean_absolute_difference_as_percent_of_the_mean_size": 7.1, "mean_absolute_difference_in_changes_between_members_as_percent_of_their_mean_size": 7.2}, "RPBE against r²SCAN": {"on_each_member's_sign": {"agree": 4, "disagree": 0}, "on_each_pair's_order": {"agree": 6, "disagree": 0}, "mean_difference": 0.388, "mean_absolute_difference_as_percent_of_the_mean_size": 2.3, "mean_absolute_difference_in_changes_between_members_as_percent_of_their_mean_size": 1.1}}}]}